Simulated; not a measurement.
{"material": "R-3m CuInO₂(11-20) on F-43m NdPdBi(110)", "family": "junctions of semiconductors and insulators", "design": {"substrate": "NdPdBi", "film": "CuInO2", "fit": 1}, "method": "One abrupt interface between two stoichiometric slabs in vacuum, at 0 K, with the film strained to the substrate. Indices are on the axes of each space group's standard setting. Each crystal was relaxed beforehand in r²SCAN+rVV10 in VASP. The learned potential PET-MAD ranked its faces and endings, and with D3 chose the arrangement, and but for magnetic metals and some other magnets set the film's thinning and inner displacements and each slab's far face, which DFT holds as they are. r²SCAN+rVV10 in our DFT code (PAW, 480 eV, dipole correction) relaxed up to 6 Å on each side of the interface, and the same atoms of each slab alone, for up to three pairs of endings. The values are those of the pair with the highest work of separation less the cost of its two cuts, which is the potential's less what the bare slabs gain in DFT. Band edges are those of the unstrained bulk crystals in HSE06, plus any spin–orbit shift from r²SCAN in VASP, lined up by the atoms' potentials in each slab's middle, and followed to the interface along any field there.", "check_against_measurements": {"summary": "The valence offsets were compared with published measurements on 103 pairs, whatever face was measured, and the conduction offsets on 40, many of them derived from measured gaps. They were 0.91 and 0.93 eV off (root mean square). Half of the valence offsets were within 0.38 eV, but 19 missed by over 1 eV, and the worst by 3.9 eV. Sorted afterwards, those with a face that is said to be made neutral by a partly filled plane, or with a warning of a field, did no better than predicting no change, and those with a gap of over 6 eV were about 1.2 eV off. The work and the dipole are unchecked. About a fifth of the library was added after this comparison: most of its magnets, ordered alloys and semimetals, every crystal of over 24 atoms, and those with Pr, Nd or a noble gas.", "properties": {"valence offset": {"bar": "missed, with a mean error in a change of 0.92 eV, against a bar of 0.35 and 1.76 for predicting no change", "least_change_taken_as_resolved": "0.95 eV"}, "conduction offset": {"bar": "missed, with a mean error in a change of 0.70 eV, against a bar of 0.35 and 1.42 for predicting no change", "least_change_taken_as_resolved": "0.95 eV"}}}, "known_limit": "Our DFT code often warns that a k-mesh, which is shifted off Γ, lacks the crystal's symmetry. For 107 bulk crystals with that warning, the HSE06 gaps were within 0.1 eV of VASP's. Its effect on the slabs is untested.", "warnings": ["Spin–orbit coupling may close or invert NdPdBi's gap, which these edges don't allow for, so they may be out by a few tenths of an eV.", "The 4f electrons of Nd are held in the core, as for a trivalent atom, by pslibrary's PAW files with an added f projector that was set by agreement with VASP.", "In real NdPdBi, 4f levels can lie inside this gap, which may then be narrower, and neither code has them.", "Nothing tests how far the two crystals would react in time, or whether this interface could be grown. Other faces, endings or oxygen contents can give very different values."], "caution": "Some of these results are doubtful; see the notes after them.", "substrate": {"formula": "NdPdBi", "space_group": "F-43m", "lattice_lengths_A": [6.797, 6.797, 6.797], "face": "(110)", "cells_in_the_ending": 1, "outer_planes_before_relaxing": "NdPdBi, NdPdBi at 2.4 Å", "on_the_relaxed_bare_face": "each element's outermost atom lies at a depth of 0.0 Å for Bi, 0.2 Å for Nd and 0.3 Å for Pd", "hse06_gap_eV": 0.21, "r2scan_rvv10_gap_without_spin_orbit_coupling_eV": 0.22, "spin_orbit_coupling_included": true, "bare_ionisation_energy_eV": 3.49, "bare_electron_affinity_eV": 3.27}, "film": {"formula": "CuInO2", "space_group": "R-3m", "lattice_lengths_A": [3.299, 3.299, 17.358], "face": "(11-20)", "cells_in_the_ending": 1, "outer_planes_before_relaxing": "CuInO₂, CuInO₂ at 1.6 Å", "on_the_relaxed_bare_face": "each element's outermost atom lies at a depth of 0.0 Å for O, 0.1 Å for Cu and 0.2 Å for In", "note": "The lattice lengths are the unstrained crystal's, and the bare levels the strained film's.", "hse06_gap_eV": 1.69, "r2scan_rvv10_gap_without_spin_orbit_coupling_eV": 0.66, "spin_orbit_coupling_included": true, "bare_ionisation_energy_eV": 5.44, "bare_electron_affinity_eV": 3.76}, "fit": "2 cells of CuInO₂(11-20) on 2 of NdPdBi(110), with [2-201] along [001], in 65.3 Å² and 172 atoms; the film is strained by +3.0% and −4.1% in the plane and +1.4% along its normal", "values": {"valence_offset_eV": -1.75, "conduction_offset_eV": -0.28, "work_of_separation_J_per_m2": 1.75, "shortest_distance_across_A": 2.26, "interface_dipole_eV": 0.21, "alignment": "a broken gap (type III), with the lower conduction edge in CuInO₂ and the higher valence edge in NdPdBi"}, "standard_errors": {"valence_offset_eV": 0.2, "conduction_offset_eV": 0.2, "interface_dipole_eV": 0.2}, "definitions": {"valence_offset_eV": "The film's valence edge less the substrate's.", "conduction_offset_eV": "The film's conduction edge less the substrate's.", "work_of_separation_J_per_m2": "The energy to part the interface into two relaxed slabs, with the film still strained.", "shortest_distance_across_A": "The shortest distance between an atom of the substrate and one of the film.", "interface_dipole_eV": "How far joining raises the film's levels against the substrate's, from where a common vacuum level puts them.", "standard_errors": "Rough allowances for tied endings, a field in a slab, charge in r²SCAN's bands or a semimetal's gap on the k-mesh. They aren't statistical, and leave out the method's own error."}, "search": ["the learned potential PET-MAD, with D3's dispersion, relaxed 32 placings, and has a work of separation of 1.84 J/m² for this one", "NdPdBi ends, before relaxing and in one cell of its face, in NdPdBi, NdPdBi at 2.4 Å", "CuInO₂ ends, before relaxing and in one cell of its face, in CuInO₂, CuInO₂ at 1.6 Å", "the potential has no spin, and was given La in place of Nd"], "other_endings": [], "bonding": "shortest distance across 2.26 Å (O–Nd, the film's atom first); contacts within 1.17 times their covalent radii and 0.7 Å of both atoms' shortest: O–Nd 6.1 per nm² at 2.26–2.39 Å, In–Pd 3.1 per nm² at 2.61–2.62 Å, Cu–Bi 1.5 per nm² at 3.05 Å", "structure": {"cell_A": [[0.0, 6.797, 0.0], [-9.612, 0.0, 0.0], [0.0, 0.0, 60.48]], "symbols": "Nd Pd Bi Nd Pd Bi Nd Pd Bi Nd Pd Bi Nd Pd Bi Nd Pd Bi Nd Pd Bi Nd Pd Bi Nd Pd Bi Nd Pd Bi Nd Pd Bi Nd Pd Bi Nd Pd Bi Nd Pd Bi Nd Pd Bi Nd Pd Bi Nd Pd Bi Nd Pd Bi Nd Pd Bi Nd Pd Bi Cu In O O Cu In O O Cu In O O Cu In O O Cu In O O Cu In O O Cu In O O Cu In O O Cu In O O Cu In O O Cu In O O Cu In O O Cu In O O Cu In O O Cu In O O Cu In O O Cu In O O Cu In O O Cu In O O Cu In O O Cu In O O Cu In O O Cu In O O Cu In O O Cu In O O Cu In O O Cu In O O Cu In O O", "substrate_atoms": 60, "positions_from_the_learned_potential_A": [[-2.4, 3.41, 7.37], [-9.61, 5.11, 7.56], [-2.4, 0.02, 7.29], [-4.81, 6.79, 9.75], [-2.4, 1.71, 9.78], [-0.0, 3.36, 9.8], [-2.4, 3.4, 12.23], [-4.81, 5.1, 12.23], [-2.4, 0.0, 12.23], [-4.81, 0.0, 14.63], [-2.4, 1.7, 14.63], [-4.81, 3.4, 14.63], [-2.4, 3.4, 17.03], [-4.81, 5.1, 17.03], [-2.4, 0.0, 17.03], [-4.81, 0.0, 19.44], [-2.4, 1.7, 19.44], [-4.81, 3.4, 19.44], [-2.4, 3.4, 21.84], [-4.81, 5.1, 21.84], [-2.4, 0.0, 21.84], [-4.81, 0.0, 24.24], [-2.4, 1.7, 24.24], [-4.81, 3.4, 24.24], [-2.45, 3.19, 26.81], [-4.8, 5.32, 26.91], [-2.31, 6.7, 26.46], [-5.18, 4.23, 29.79], [-2.56, 5.3, 28.86], [-4.12, 0.89, 28.91], [-7.21, 3.41, 7.37], [-4.8, 5.11, 7.56], [-7.21, 0.02, 7.29], [-0.0, 6.79, 9.75], [-7.21, 1.71, 9.78], [-4.81, 3.36, 9.8], [-7.21, 3.4, 12.23], [0.0, 5.1, 12.23], [-7.21, 0.0, 12.23], [0.0, 0.0, 14.63], [-7.21, 1.7, 14.63], [0.0, 3.4, 14.63], [-7.21, 3.4, 17.03], [0.0, 5.1, 17.03], [-7.21, 0.0, 17.03], [0.0, 0.0, 19.44], [-7.21, 1.7, 19.44], [0.0, 3.4, 19.44], [-7.21, 3.4, 21.84], [0.0, 5.1, 21.84], [-7.21, 0.0, 21.84], [0.0, 0.0, 24.24], [-7.21, 1.7, 24.24], [0.0, 3.4, 24.24], [-7.23, 3.35, 26.7], [-0.01, 5.05, 26.76], [-7.27, 6.72, 26.67], [-0.09, 0.31, 29.5], [-6.82, 1.56, 28.88], [-0.09, 3.71, 29.28], [-4.92, 0.35, 53.11], [-0.12, 0.36, 53.04], [-8.84, 2.17, 53.19], [-5.81, 1.93, 53.19], [-7.33, 5.45, 51.39], [-7.33, 2.05, 51.62], [-6.34, 3.98, 51.45], [-8.32, 0.13, 51.45], [-4.92, 0.36, 49.86], [-0.12, 0.36, 49.82], [-8.69, 2.29, 49.87], [-5.97, 1.82, 49.87], [-7.33, 5.46, 48.19], [-7.33, 2.05, 48.19], [-6.3, 3.98, 48.19], [-8.36, 0.12, 48.19], [-4.92, 0.36, 46.52], [-0.12, 0.35, 46.52], [-8.7, 2.28, 46.52], [-5.96, 1.82, 46.52], [-7.33, 5.46, 44.84], [-7.33, 2.05, 44.85], [-6.3, 3.98, 44.85], [-8.36, 0.12, 44.84], [-4.92, 0.36, 43.17], [-0.12, 0.35, 43.17], [-8.7, 2.28, 43.17], [-5.96, 1.82, 43.17], [-7.33, 5.46, 41.5], [-7.33, 2.05, 41.5], [-6.3, 3.98, 41.5], [-8.36, 0.12, 41.5], [-4.92, 0.36, 39.83], [-0.12, 0.35, 39.83], [-8.7, 2.28, 39.83], [-5.96, 1.82, 39.83], [-7.33, 5.46, 38.15], [-7.33, 2.05, 38.15], [-6.3, 3.98, 38.15], [-8.36, 0.12, 38.15], [-4.92, 0.36, 36.48], [-0.12, 0.35, 36.48], [-8.7, 2.28, 36.48], [-5.96, 1.82, 36.48], [-7.36, 5.45, 34.77], [-7.33, 2.04, 34.81], [-6.31, 3.99, 34.84], [-8.39, 0.13, 34.78], [-4.89, 0.31, 33.13], [-0.19, 0.46, 33.14], [-8.64, 2.31, 33.11], [-5.94, 1.77, 33.15], [-2.69, 1.95, 31.34], [-7.26, 2.04, 31.42], [-6.37, 4.12, 31.72], [-8.49, 0.16, 31.46], [-0.12, 3.75, 53.11], [-4.92, 3.75, 53.04], [-4.03, 5.57, 53.19], [-1.01, 5.33, 53.19], [-2.52, 2.05, 51.39], [-2.52, 5.45, 51.62], [-1.53, 0.58, 51.45], [-3.51, 3.53, 51.45], [-0.12, 3.76, 49.86], [-4.93, 3.75, 49.82], [-3.89, 5.69, 49.87], [-1.16, 5.21, 49.87], [-2.52, 2.06, 48.19], [-2.52, 5.45, 48.19], [-1.49, 0.58, 48.19], [-3.56, 3.52, 48.19], [-0.12, 3.76, 46.52], [-4.93, 3.75, 46.52], [-3.9, 5.68, 46.52], [-1.15, 5.22, 46.52], [-2.52, 2.06, 44.84], [-2.52, 5.45, 44.85], [-1.49, 0.58, 44.85], [-3.56, 3.52, 44.84], [-0.12, 3.76, 43.17], [-4.93, 3.75, 43.17], [-3.9, 5.68, 43.17], [-1.15, 5.22, 43.17], [-2.52, 2.06, 41.5], [-2.52, 5.45, 41.5], [-1.49, 0.58, 41.5], [-3.56, 3.52, 41.5], [-0.12, 3.76, 39.83], [-4.93, 3.75, 39.83], [-3.9, 5.68, 39.83], [-1.15, 5.22, 39.83], [-2.52, 2.06, 38.15], [-2.52, 5.45, 38.15], [-1.49, 0.58, 38.15], [-3.56, 3.52, 38.15], [-0.12, 3.76, 36.48], [-4.93, 3.75, 36.48], [-3.9, 5.68, 36.48], [-1.15, 5.22, 36.48], [-2.52, 2.06, 34.86], [-2.52, 5.47, 34.81], [-1.51, 0.6, 34.83], [-3.54, 3.53, 34.85], [-0.03, 3.81, 33.18], [-4.91, 3.71, 33.22], [-3.84, 5.64, 33.08], [-1.12, 5.24, 33.17], [-7.48, 5.52, 31.73], [-2.39, 5.3, 31.46], [-1.51, 0.58, 31.42], [-3.75, 3.42, 31.44]], "relaxed_positions_A": [[-2.4, 3.41, 7.37], [-9.61, 5.11, 7.56], [-2.4, 0.02, 7.29], [-4.81, 6.79, 9.75], [-2.4, 1.71, 9.78], [-0.0, 3.36, 9.8], [-2.4, 3.4, 12.23], [-4.81, 5.1, 12.23], [-2.4, 0.0, 12.23], [-4.81, 0.0, 14.63], [-2.4, 1.7, 14.63], [-4.81, 3.4, 14.63], [-2.4, 3.4, 17.03], [-4.81, 5.1, 17.03], [-2.4, 0.0, 17.03], [-4.81, 0.0, 19.44], [-2.4, 1.7, 19.44], [-4.81, 3.4, 19.44], [-2.4, 3.4, 21.84], [-4.81, 5.1, 21.84], [-2.4, 0.0, 21.84], [-4.81, 0.0, 24.24], [-2.4, 1.7, 24.24], [-4.81, 3.4, 24.24], [-2.4, 3.16, 26.75], [-4.76, 5.08, 26.78], [-2.35, 6.67, 26.44], [-5.06, 4.0, 29.73], [-2.53, 5.27, 28.82], [-4.18, 0.71, 28.99], [-7.21, 3.41, 7.37], [-4.8, 5.11, 7.56], [-7.21, 0.02, 7.29], [-0.0, 6.79, 9.75], [-7.21, 1.71, 9.78], [-4.81, 3.36, 9.8], [-7.21, 3.4, 12.23], [0.0, 5.1, 12.23], [-7.21, 0.0, 12.23], [0.0, 0.0, 14.63], [-7.21, 1.7, 14.63], [0.0, 3.4, 14.63], [-7.21, 3.4, 17.03], [0.0, 5.1, 17.03], [-7.21, 0.0, 17.03], [0.0, 0.0, 19.44], [-7.21, 1.7, 19.44], [0.0, 3.4, 19.44], [-7.21, 3.4, 21.84], [0.0, 5.1, 21.84], [-7.21, 0.0, 21.84], [0.0, 0.0, 24.24], [-7.21, 1.7, 24.24], [0.0, 3.4, 24.24], [-7.25, 3.32, 26.66], [-0.01, 5.05, 26.73], [-7.24, 6.71, 26.65], [-0.08, 0.31, 29.45], [-6.8, 1.51, 28.87], [-0.15, 3.67, 29.25], [-4.9, 0.38, 53.06], [-0.1, 0.38, 52.99], [-8.82, 2.2, 53.15], [-5.8, 1.96, 53.15], [-7.31, 5.48, 51.34], [-7.31, 2.08, 51.58], [-6.32, 4.01, 51.4], [-8.3, 0.16, 51.4], [-4.91, 0.39, 49.82], [-0.1, 0.38, 49.78], [-8.68, 2.32, 49.82], [-5.95, 1.84, 49.82], [-7.31, 5.48, 48.15], [-7.31, 2.08, 48.15], [-6.28, 4.01, 48.15], [-8.35, 0.15, 48.15], [-4.91, 0.39, 46.47], [-0.1, 0.38, 46.47], [-8.69, 2.31, 46.47], [-5.94, 1.85, 46.47], [-7.31, 5.48, 44.8], [-7.31, 2.08, 44.8], [-6.28, 4.01, 44.8], [-8.35, 0.15, 44.8], [-4.91, 0.39, 43.13], [-0.1, 0.38, 43.13], [-8.69, 2.31, 43.13], [-5.94, 1.85, 43.13], [-7.31, 5.48, 41.46], [-7.31, 2.08, 41.46], [-6.28, 4.01, 41.46], [-8.35, 0.15, 41.45], [-4.91, 0.39, 39.78], [-0.1, 0.38, 39.78], [-8.69, 2.31, 39.78], [-5.94, 1.85, 39.78], [-7.31, 5.48, 38.11], [-7.31, 2.08, 38.11], [-6.28, 4.01, 38.11], [-8.35, 0.15, 38.11], [-4.91, 0.39, 36.44], [-0.1, 0.38, 36.44], [-8.69, 2.31, 36.44], [-5.94, 1.85, 36.44], [-7.36, 5.48, 34.75], [-7.31, 2.06, 34.77], [-6.31, 4.02, 34.8], [-8.38, 0.16, 34.74], [-4.85, 0.37, 33.1], [-0.15, 0.45, 33.08], [-8.63, 2.33, 33.05], [-5.92, 1.82, 33.12], [-2.67, 1.94, 31.33], [-7.25, 2.07, 31.39], [-6.31, 4.16, 31.61], [-8.47, 0.17, 31.39], [-0.1, 3.78, 53.06], [-4.91, 3.78, 52.99], [-4.02, 5.6, 53.15], [-0.99, 5.36, 53.15], [-2.51, 2.08, 51.34], [-2.51, 5.48, 51.58], [-1.52, 0.61, 51.4], [-3.5, 3.55, 51.4], [-0.1, 3.78, 49.82], [-4.91, 3.78, 49.78], [-3.87, 5.72, 49.82], [-1.14, 5.24, 49.82], [-2.5, 2.09, 48.15], [-2.51, 5.48, 48.15], [-1.48, 0.61, 48.15], [-3.54, 3.55, 48.15], [-0.1, 3.78, 46.47], [-4.91, 3.78, 46.47], [-3.88, 5.71, 46.47], [-1.14, 5.25, 46.47], [-2.5, 2.09, 44.8], [-2.51, 5.48, 44.8], [-1.48, 0.61, 44.8], [-3.54, 3.55, 44.8], [-0.1, 3.78, 43.13], [-4.91, 3.78, 43.13], [-3.88, 5.71, 43.13], [-1.14, 5.25, 43.13], [-2.5, 2.09, 41.46], [-2.51, 5.48, 41.46], [-1.48, 0.61, 41.46], [-3.54, 3.55, 41.45], [-0.1, 3.78, 39.78], [-4.91, 3.78, 39.78], [-3.88, 5.71, 39.78], [-1.14, 5.25, 39.78], [-2.5, 2.09, 38.11], [-2.51, 5.48, 38.11], [-1.48, 0.61, 38.11], [-3.54, 3.55, 38.11], [-0.1, 3.78, 36.44], [-4.91, 3.78, 36.44], [-3.88, 5.71, 36.44], [-1.14, 5.25, 36.44], [-2.52, 2.08, 34.8], [-2.5, 5.49, 34.77], [-1.49, 0.63, 34.77], [-3.53, 3.56, 34.8], [-0.02, 3.82, 33.13], [-4.92, 3.78, 33.18], [-3.82, 5.69, 33.05], [-1.1, 5.25, 33.13], [-7.41, 5.55, 31.56], [-2.39, 5.34, 31.42], [-1.47, 0.59, 31.38], [-3.68, 3.42, 31.47]], "largest_force_eV_per_A": 0.044}, "notes_on_the_results": {"warnings": ["The slab of CuInO₂ carries a field, by which its levels are put 0.26 eV lower at the interface than in its middle. The values are less sure for that.", "In r²SCAN's narrower gaps the two crystals' bands overlap, so charge that passes between them may make the offsets too small.", "The joined cell has rearranged, moving an atom of Pd in NdPdBi by 3.2 Å, and another search could end elsewhere."]}, "run_times": ["structure search with the learned potential PET-MAD and D3 (172 atoms): 343 s on 16 vCPUs (Intel Xeon).", "r²SCAN+rVV10 potentials and edges of a bulk crystal in our DFT code, 2 runs (3 to 4 atoms): 4 to 5 s each on 16 vCPUs (AMD EPYC).", "HSE06 band edges of a bulk crystal in our DFT code (3 atoms): 20 s on 16 vCPUs (AMD EPYC).", "HSE06 band edges of a bulk crystal in our DFT code (4 atoms): 9 s on 16 vCPUs (AMD EPYC).", "r²SCAN+rVV10 relaxation of a slab in our DFT code, 3 runs (60 to 172 atoms): 203 to 1,194 s each on 16 vCPUs (Intel Xeon).", "r²SCAN+rVV10 single point of a slab in our DFT code, 3 runs (60 to 172 atoms): 37 to 362 s each on 16 vCPUs (AMD EPYC, Intel Xeon)."]}